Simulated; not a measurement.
{"property": "nucleation of a metal on a surface: a small cluster, flat against heaped", "metal": "Ir", "atoms": 6, "substrate": "W(110)", "series": ["Ir clusters on W(110), by the number of atoms", "Clusters of 6 atoms on W(110), by the metal", "Clusters of 6 Ir atoms, by the substrate"], "slab": "The slab was cut from the bulk crystal, and its lowest 48 atoms are held. Its cell has 96 atoms.", "method": "Plane-wave PAW DFT, with a dipole correction, a 3×3 k-mesh and 0.15 eV of Gaussian smearing, from which the energies are extrapolated to none. r²SCAN+rVV10 (cutoff 570 eV) chose the structures. RPBE (420 eV) and PBEsol (420 eV) relaxed those again wherever they give a value, with no wider search. Each of these has its own lattice constant. In the DFT code each final energy had a search for lower electronic states with collinear spins, which doesn't try every magnetic order. There is no spin–orbit, zero-point or thermal term, and no vibrations were calculated. The free atom is in each method's lowest state, which needn't be the real atom's.", "search": "The learned potentials PET-MAD-S v1.6.0 and PET-OMat-S v1.0.0 (with D3) relaxed 236 random, grown and altered starts, and any that split or came within 4.3 Å of its periodic image was dropped. r²SCAN+rVV10 at 450 eV on a 2×2 k-mesh shifted off Γ began to relax 14 of their low structures, and went on with 4, of which 2 had the full settings. A potential also chose some of the relaxations' steps, but every structure here ends on DFT's own forces (at most 0.06 eV/Å, or 0.08 in the other relaxed methods).", "definitions": "A cluster is heaped if an atom sits on top of others, or stands over 1.2 Å above one and clearly further from the slab, so an upright one counts. Any other is called flat, and can be tilted, puckered or even three-dimensional. Either may be a saddle. One under which a bond of the slab has parted counts apart, as reacted. Reactions, alloying and defects weren't searched for. But for their difference, the energies are of the lower of flat and heaped, and a positive binding is a gain.", "known_errors": "This method missed our own marks against measurements. In r²SCAN+rVV10, dimers' binding on metals had a median error of 47% (0.09 eV; always guessing the measured median gives 34%), too strong in 6 of 14, with the right sign in 10 of 11 changes over 0.1 eV. Lone atoms' binding, nearly all on metals, had a median error of 26% (0.53 eV; always guessing the measured median gives 15%), too strong in 21 of 26, with the right sign in 48 of 62 changes over 0.1 eV. Whether the flat cluster of six is the lower gave the observed wetting in 50 of 59 pairs, and wrongly said 'wets' in 9 and 'does not wet' in 0, while guessing that metals alone are wetted gets 50. No nitride, silica or passivated face was among these. A search of twice the effort from another seed, on 25 random pairs of this sort, ended over 0.1 eV lower for 8 of 129 structures and as much higher for 1 (by at most 1.2 eV, or 11% of that one's binding against free atoms). It found 6 forms that the first hadn't, and missed 3. With a denser mesh (and a metal one layer thicker) or a wider sheet, the binding per atom of 12 clusters of four against free atoms moved by at most 0.09 eV (2%). Heaped less flat moved by at most 0.11 eV (10% of its mean size), but for one case whose new search missed the lowest heap, by 2.0 eV.", "energies_eV": {"heaped less flat, for the whole cluster (positive if flat is lower)": {"r²SCAN+rVV10": 3.62, "RPBE": 3.41, "PBEsol": 3.35}, "binding per atom, against lone adatoms": {"r²SCAN+rVV10": 0.25, "RPBE": 0.16, "PBEsol": 0.28}, "binding of the last atom, against a lone adatom": {"r²SCAN+rVV10": 0.3, "RPBE": 0.19, "PBEsol": 0.35}, "energy per atom over the bulk metal": {"r²SCAN+rVV10": -0.43, "RPBE": -0.63, "PBEsol": -0.33}, "binding per atom, against free atoms": {"r²SCAN+rVV10": 8.01, "RPBE": 7.16, "PBEsol": 8.71}, "binding against two clusters, of 4 and 2 atoms": {"r²SCAN+rVV10": 0.7, "RPBE": 0.56, "PBEsol": 0.74}, "binding against two clusters, of 3 and 3 atoms": {"r²SCAN+rVV10": 0.76, "RPBE": 0.63, "PBEsol": 0.8}}, "agreement_on_the_sign": {"heaped less flat, for the whole cluster (positive if flat is lower)": "all 3 methods agree", "binding per atom, against lone adatoms": "all 3 methods agree"}, "structures_in_r²SCAN+rVV10": {"surface_cell_ang": [[10.95, -7.74], [7.3, 10.33]], "flat": {"shape": "a line", "raised_atoms": 0, "distances_between_neighbours_ang": [2.76, 2.76, 2.76, 2.76, 2.77], "each_atom's_nearest_in_the_slab_ang": ["W 2.44, W 2.50, W 2.76", "W 2.49, W 2.49, W 2.76, W 2.83", "W 2.48, W 2.48, W 2.78, W 2.81", "W 2.48, W 2.48, W 2.79, W 2.80", "W 2.48, W 2.49, W 2.77, W 2.82", "W 2.44, W 2.50, W 2.77"], "heights_over_the_clean_slab's_highest_atom_but_H_ang": [1.86, 1.86, 1.86, 1.86, 1.86, 1.86], "largest_move_of_a_slab_atom_but_H_ang": 0.21, "bader_charge_e": -4.74, "atoms'_Hirshfeld_moments_muB": [0.0, 0.0, 0.0, 0.0, 0.0, 0.0], "moment_of_the_cell_muB": 0.0, "work_function_eV": 4.49, "binding_within_the_cluster_lifted_off_and_frozen_eV": 11.75, "binding_of_that_frozen_cluster_to_the_slab_eV": 36.3, "distance_to_its_periodic_image_ang": 5.1, "atoms_from_its_middle_ang": ["Ir -6.90 -0.02 0.00", "Ir -4.14 0.02 0.00", "Ir -1.39 0.01 0.00", "Ir 1.38 -0.01 0.00", "Ir 4.14 -0.02 0.00", "Ir 6.90 0.02 0.00"], "nearest_slab_atoms_ang": ["W 7.82 1.37 -1.82", "W -7.81 -1.37 -1.82", "W -2.43 -1.38 -1.76", "W 2.44 1.37 -1.76", "W 0.30 -1.38 -1.76", "W 3.05 -1.38 -1.77", "W -0.29 1.38 -1.76", "W -5.13 -1.39 -1.79", "W -3.04 1.38 -1.77", "W 5.14 1.39 -1.79", "W 5.80 -1.36 -1.77", "W -5.80 1.35 -1.77", "W -8.57 1.28 -1.78", "W 8.58 -1.28 -1.78"]}, "heaped": {"shape": "three-dimensional", "raised_atoms": 1, "distances_between_neighbours_ang": [2.52, 2.53, 2.61, 2.68, 2.68, 2.68, 2.68, 2.69, 2.73], "each_atom's_nearest_in_the_slab_ang": ["W 2.43, W 2.52", "W 2.58, W 2.58, W 2.79", "W 2.44, W 2.46, W 2.71", "W 3.61", "W 2.51, W 2.51, W 2.71", "W 2.44, W 2.53"], "heights_over_the_clean_slab's_highest_atom_but_H_ang": [1.9, 2.02, 1.86, 3.7, 1.92, 1.9], "largest_move_of_a_slab_atom_but_H_ang": 0.17, "bader_charge_e": -3.5, "atoms'_Hirshfeld_moments_muB": [0.0, 0.1, 0.2, 0.3, 0.0, 0.0], "moment_of_the_cell_muB": 0.7, "work_function_eV": 4.78, "binding_within_the_cluster_lifted_off_and_frozen_eV": 18.67, "binding_of_that_frozen_cluster_to_the_slab_eV": 25.75, "distance_to_its_periodic_image_ang": 7.3, "atoms_from_its_middle_ang": ["Ir 0.29 1.64 -0.32", "Ir 0.91 -0.96 -0.20", "Ir 3.64 -0.97 -0.36", "Ir -0.73 0.19 1.48", "Ir -2.38 1.35 -0.30", "Ir -1.74 -1.25 -0.32"], "nearest_slab_atoms_ang": ["W 1.16 2.89 -2.21", "W 2.80 -2.44 -2.11", "W -2.65 -2.49 -2.21", "W 4.79 0.25 -2.15", "W -1.60 2.88 -2.12", "W -3.56 0.11 -2.13", "W -0.73 0.20 -2.12", "W 0.11 -2.47 -2.12", "W 2.05 0.31 -2.14", "W -4.32 2.73 -2.08", "W 5.58 -2.38 -2.12"]}}, "lone_adatom": {"binding_against_the_free_atom_eV": {"r²SCAN+rVV10": 7.76, "RPBE": 7.0, "PBEsol": 8.42}, "in_r²SCAN+rVV10": {"each_atom's_nearest_in_the_slab_ang": ["W 2.44, W 2.44"], "heights_over_the_clean_slab's_highest_atom_but_H_ang": [1.82], "largest_move_of_a_slab_atom_but_H_ang": 0.09, "bader_charge_e": -0.89, "atoms'_Hirshfeld_moments_muB": [0.0], "moment_of_the_cell_muB": 0.0, "work_function_eV": 4.79}}, "free_atom's_unpaired_electrons": {"r²SCAN+rVV10": 3.0, "RPBE": 3.0, "PBEsol": 3.0}, "bulk_metal_cohesive_energy_eV": {"r²SCAN+rVV10": 7.58, "RPBE": 6.53, "PBEsol": 8.38}, "clean_slab_in_r²SCAN+rVV10": {"work_function_eV": 4.98}, "other_runs": "Those of the lone adatom, the clean slab and the other references are in this pair's record of two atoms, and each smaller cluster's in its own.", "run_times": ["search for a cluster's structures on the learned potential PET-MAD-S v1.6.0 (102 atoms): 734 s on 8 vCPUs (AMD EPYC).", "search for a cluster's structures on the learned potential PET-OMat-S v1.0.0 (102 atoms): 374 s on 8 vCPUs (Intel Xeon).", "r²SCAN+rVV10 points of a first look at a cluster (first steps chosen on PET-MAD-S v1.6.0, corrected to them), in the DFT code, 7 runs (102 atoms): 271 to 838 s each on 16 vCPUs (AMD EPYC, Intel Xeon).", "r²SCAN+rVV10 points of a first look at a cluster (first steps chosen on PET-OMat-S v1.0.0, corrected to them), in the DFT code, 7 runs (102 atoms): 350 to 878 s each on 16 vCPUs (AMD EPYC, Intel Xeon).", "r²SCAN+rVV10 points that relax a cluster (first steps chosen on PET-OMat-S v1.0.0, corrected to them), in the DFT code (102 atoms): 518 s on 8 vCPUs (Intel Xeon).", "r²SCAN+rVV10 points that relax a cluster (first steps chosen on PET-MAD-S v1.6.0, corrected to them), in the DFT code, 2 runs (102 atoms): 236 to 1,490 s each on 8 vCPUs (AMD EPYC, Intel Xeon).", "r²SCAN+rVV10 points that relax a cluster, with the search for lower states (first steps chosen on PET-OMat-S v1.0.0, corrected to them), in the DFT code (102 atoms): 689 s on 32 vCPUs (AMD EPYC).", "r²SCAN+rVV10 points that relax a cluster, with the search for lower states (first steps chosen on PET-MAD-S v1.6.0, corrected to them), in the DFT code (102 atoms): 1,988 s on 32 vCPUs (Intel Xeon).", "RPBE points that relax a cluster, with the search for lower states (first steps chosen on PET-OMat-S v1.0.0, corrected to them), in the DFT code (102 atoms): 365 s on 32 vCPUs (AMD EPYC).", "PBEsol points that relax a cluster, with the search for lower states (first steps chosen on PET-OMat-S v1.0.0, corrected to them), in the DFT code (102 atoms): 387 s on 32 vCPUs (Intel Xeon).", "r²SCAN+rVV10 single points of a cluster lifted off its slab, with the search for lower states, in the DFT code, 2 runs (6 atoms): 1,266 to 1,297 s each on 8 vCPUs (AMD EPYC, Intel Xeon).", "RPBE points that relax a cluster, with the search for lower states (first steps chosen on PET-MAD-S v1.6.0, corrected to them), in the DFT code (102 atoms): 679 s on 32 vCPUs (Intel Xeon).", "PBEsol points that relax a cluster, with the search for lower states (first steps chosen on PET-MAD-S v1.6.0, corrected to them), in the DFT code (102 atoms): 409 s on 32 vCPUs (AMD EPYC)."]}